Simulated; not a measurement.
{"series": "O at the Σ3 (111)[1-10] symmetric tilt boundary of fcc metals", "what_changes": "the host", "about": "These values are gathered from the members' own records, and the series may have further members that aren't given here. A pair of members is compared in the methods that have both. The methods disagree on it if two put it in opposite orders, each by more than any stated margin, and it's otherwise too close to tell if one is within that margin. Signs are counted likewise. A percentage is null where the mean size is within the margin. Agreement between methods doesn't show that they're right.", "quantities": [{"quantity": "segregation energy, in eV: the guest's lowest form at the boundary less its lowest in the bulk, so negative where it's bound", "methods_and_checks": [{"for": ["Al", "Cu", "Rh", "Ir"], "about": "r²SCAN relaxations, from a learned potential's search, with the other methods as single points on those structures, scaled to their own lattices. They're at 0 K, with one guest in a small periodic cell. In our tests on 14 cases in metals, twice the area moved the lowest segregation energy by 0.04 eV on average (6% of the mean size, and at most 0.20 eV), and the change in the work of separation by 0.05 eV on average (5% of the mean size, and at most 0.39 eV). Harder searches on other potentials found a form over 0.05 eV lower, in the bulk or at the boundary, in none of 40 random cases, and on the faces in 1 of 40. This sort missed its lab check, of segregation energies in metals. Differences between guests' enthalpies in one metal were off by 0.43 eV, or 139% of their measured size. The median of three of our higher-energy boundaries stood for a polycrystal. Ours is the lowest site's energy at 0 K, while a measurement is made hot, and averages over many sites."}, {"for": ["Co"], "about": "In our tests on 14 cases in metals, twice the area moved the lowest segregation energy by 0.04 eV on average (6% of the mean size, and at most 0.20 eV), and the change in the work of separation by 0.05 eV on average (5% of the mean size, and at most 0.39 eV). Harder searches on other potentials found a form over 0.05 eV lower, in the bulk or at the boundary, in none of 40 random cases, and on the faces in 1 of 40. This sort missed its lab check, of segregation energies in metals. Differences between guests' enthalpies in one metal were off by 0.43 eV, or 139% of their measured size. The median of three of our higher-energy boundaries stood for a polycrystal. Ours is the lowest site's energy at 0 K, while a measurement is made hot, and averages over many sites."}], "members": [{"member": "Al", "r²SCAN": -0.01, "PBEsol": -0.01, "RPBE": -0.01}, {"member": "Co"}, {"member": "Cu", "r²SCAN": -0.09, "PBEsol": -0.09, "RPBE": -0.08}, {"member": "Rh", "r²SCAN": -0.04, "PBEsol": -0.04, "RPBE": -0.03}, {"member": "Ir", "r²SCAN": -0.19, "PBEsol": -0.16, "RPBE": -0.15}]}, {"quantity": "change in the ideal work of separation, in eV for each guest, when the boundary is parted into two free faces, with the guest in its lowest form on or just under either face", "methods_and_checks": [{"for": ["Al", "Cu", "Rh", "Ir"], "about": "r²SCAN relaxations, from a learned potential's search, with the other methods as single points on those structures, scaled to their own lattices. They're at 0 K, with one guest in a small periodic cell. In our tests on 14 cases in metals, twice the area moved the lowest segregation energy by 0.04 eV on average (6% of the mean size, and at most 0.20 eV), and the change in the work of separation by 0.05 eV on average (5% of the mean size, and at most 0.39 eV). Harder searches on other potentials found a form over 0.05 eV lower, in the bulk or at the boundary, in none of 40 random cases, and on the faces in 1 of 40. This sort passed its lab check, of the sign of a guest's effect on cohesion in metals. Most of those measurements are loose, and the size of the change is unchecked."}, {"for": ["Co"], "about": "In our tests on 14 cases in metals, twice the area moved the lowest segregation energy by 0.04 eV on average (6% of the mean size, and at most 0.20 eV), and the change in the work of separation by 0.05 eV on average (5% of the mean size, and at most 0.39 eV). Harder searches on other potentials found a form over 0.05 eV lower, in the bulk or at the boundary, in none of 40 random cases, and on the faces in 1 of 40. This sort passed its lab check, of the sign of a guest's effect on cohesion in metals. Most of those measurements are loose, and the size of the change is unchecked."}], "members": [{"member": "Al", "r²SCAN": -0.88, "PBEsol": -0.74, "RPBE": -0.84}, {"member": "Co"}, {"member": "Cu", "r²SCAN": -1.79, "PBEsol": -1.93, "RPBE": -1.76}, {"member": "Rh", "note": "In r²SCAN, on the faces, the cell without the guest is magnetic, which may be an artefact.", "r²SCAN": -3.19, "PBEsol": -3.53, "RPBE": -3.23}, {"member": "Ir", "r²SCAN": -3.55, "PBEsol": -3.91, "RPBE": -3.54}]}]}